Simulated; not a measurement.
{"property": "ideal shear strength", "host": "GaN", "host_structure": "wurtzite", "load": "shear on (1 0 -1 0) along [-1 2 -1 0]", "guest": "Sc on 1 of 4 Ga sites", "cell": "Ga3ScN4", "series": ["The ideal strength of wurtzite GaN in shear on (1 0 -1 0) along [-1 2 -1 0], with a guest on 1 of 4 Ga sites", "The ideal strength of wurtzite GaN in shear on (1 0 -1 0) along [-1 2 -1 0], by its share of Sc on Ga sites"], "definition": "The crystal's (1 0 -1 0) planes, whose normal is z, are sheared evenly towards [-1 2 -1 0], which is x, with its atoms and the other five stresses relaxed. The guests form an ordered, neutral superlattice in which they fill whole (0 0 0 1) planes, whether or not so much would dissolve. Its planes of guests can set the peak, so a random solution's strength may be quite different. The ideal strength is the first peak of the true stress against the engineering strain, along a path that keeps the cell's periodicity and the symmetry that the load leaves. It is an upper bound for a crystal with no defects, and real ones usually fail far below it.", "method": "r²SCAN, PBEsol and RPBE each relaxed the crystal and followed its own path, in VASP 6.6.1 (a patched build), in a cell of 8 atoms with 1,125 k-points and Gaussian smearing of 0.1 eV. All values are from plane waves to 600 eV and the PAW datasets Ga_h, Sc_sv_GW and N_GW_new. Stresses were corrected for the basis's Pulay stress. An optimiser of ours relaxed whatever the load's symmetry leaves free, until what was left should change the stress by about 1% or 0.02 GPa, though a point, even the peak, can be some 6% high where the crystal is about to give way. The highest point was then nudged, within that symmetry, and relaxed again more tightly. A fall of under 2% or 0.1 GPa isn't counted as a peak. The peak is the highest calculated point, so its strain can be off by half a step, and its stress can be about 2% low. HSE06 is a single point at r²SCAN's peak, on 36 k-points. Its stress is the slope of its energy along that path, with r²SCAN's change to the finer mesh added, so it only estimates its own peak. The runs had no spin. With no load, the cell was also relaxed from a shake, which found nothing over 0.015 eV lower. The pure host's path, on its own usual k-mesh, was tested near its highest stress, and further back if it was unstable there. The test took the phonons by finite displacements (Phonopy), at the 8 wavevectors of a supercell of 32 atoms with 64 k-points, and long waves in every direction from the elastic constants under that stress. It misses instabilities at other wavevectors, and any that has healed by that strain. Wavevectors are in the conventional cell's reciprocal vectors. Gaps are those on the k-mesh. There is no spin–orbit coupling, zero-point motion or temperature.", "known_errors": "Values of this sort haven't been checked against measurements. In a sample of cases, a finer k-mesh with less smearing moved most peaks by under 1%, but several metals' by up to 7%. Where a curve pauses, the mesh can also decide whether that pause counts as the first peak, and so change the value severalfold. Single points in a second code, our DFT code, on the same structures gave most peak stresses within 2%, and all over 1 GPa within 6%. Where PBEsol's peak was estimated in the same way as HSE06's, as a test, it missed that functional's own by 1% at the median, but by over 10% in a few cases. ", "doubts": ["Some of these results are doubtful; see the notes after them."], "peak_stress_GPa": {"r2SCAN": 13.7, "PBEsol": 12.8, "RPBE": 12.7, "HSE06": 14.1}, "agreement": "The methods span 1.4 GPa, or 11% of their mean size.", "strain_at_the_peak_percent": {"r2SCAN": 23.1, "PBEsol": 22.5, "RPBE": 24.5}, "how_the_path_ends": {"r2SCAN, PBEsol and RPBE": "The stress passes through a smooth peak."}, "earlier_instability": "Whether a distortion that the path forbids sets in earlier wasn't tested. In r²SCAN, in the pure host, no tested phonon or long wave is clearly unstable at a strain of 24.5%, where the stress is 98% of its highest.", "pure_host_peak_stress_on_the_same_k_points_GPa": {"r2SCAN": 20.7, "PBEsol": 19.2, "RPBE": 18.6}, "change_from_the_pure_host_percent": {"r2SCAN": -33.6, "PBEsol": -33.4, "RPBE": -31.4}, "agreement_on_the_change": "The methods agree on the sign. They span 2.2 percentage points, or 7% of their mean size.", "unstrained_crystal": {"space_group": "P3m1 (156)", "conventional_cell_to_which_the_indices_refer_as_a_mean_over_the_supercell": {"r2SCAN": {"a_ang": 3.261, "c_ang": 5.282, "gamma": 120.0}, "PBEsol": {"a_ang": 3.255, "c_ang": 5.271, "gamma": 120.0}, "RPBE": {"a_ang": 3.316, "c_ang": 5.368, "gamma": 120.0}}, "volume_that_the_guest_adds_good_to_about_1_r2SCAN_ang3": 5.9, "structure_r2SCAN": {"cell_ang": [[-1.631, 0.0, 2.824], [3.261, 0.0, 0.0], [0.0, 10.563, 0.0]], "atoms_ang": ["Ga 0.000 2.722 1.883", "N 1.631 2.103 0.941", "N 0.000 4.686 1.883", "Ga 1.631 5.284 0.941", "Ga 0.000 7.850 1.883", "N 1.631 7.249 0.941", "N 0.000 9.793 1.883", "Sc 1.631 -0.031 0.941"]}}, "path_r2SCAN": {"columns": ["strain_percent", "stress_GPa", "energy_meV_per_atom", "volume_change_percent", "strain_along_z_percent", "the_Ga–N_bond_that_stretches_most_ang", "gap_eV"], "rows": ["0.0 | 0.0 | 0.0 | 0.0 | 0.0 | 1.982 | 2.52", "1.4 | 1.33 | 0.7 | 0.0 | 0.0 | 1.986 | 2.48", "3.5 | 3.29 | 4.4 | 0.0 | 0.1 | 1.992 | 2.42", "7.0 | 6.36 | 17.3 | -0.1 | 0.5 | 2.003 | 2.29", "10.5 | 9.06 | 37.9 | -0.3 | 0.9 | 2.015 | 2.16", "14.0 | 11.2 | 65.1 | -0.6 | 1.6 | 2.026 | 2.04", "17.5 | 12.8 | 97.3 | -1.0 | 2.3 | 2.037 | 1.94", "21.0 | 13.6 | 132.8 | -1.5 | 3.0 | 2.047 | 1.85", "23.1 | 13.7 | 154.7 | -2.0 | 3.5 | 2.053 | 1.81", "24.5 | 13.7 | 169.3 | -2.3 | 3.7 | 2.057 | 1.78", "26.2 | 13.4 | 187.3 | -2.7 | 4.0 | 2.062 | 1.76", "28.0 | 13.0 | 204.9 | -3.2 | 4.3 | 2.067 | 1.74"]}, "path_PBEsol_strain_percent_and_stress_GPa": "0.0 0.0; 1.4 1.26; 3.5 3.12; 7.0 6.02; 10.5 8.55; 14.0 10.6; 17.5 12.0; 21.0 12.7; 22.5 12.8; 24.5 12.7; 28.0 11.8", "path_RPBE_strain_percent_and_stress_GPa": "0.0 0.0; 1.4 1.19; 3.5 2.96; 7.0 5.73; 10.5 8.18; 14.0 10.2; 17.5 11.6; 21.0 12.5; 24.5 12.7; 28.0 12.4", "at_the_highest_stress_r2SCAN": {"space_group": "P1 (1)", "stresses_xx_yy_zz_yz_xz_xy_GPa_tension_positive": [0.0, 0.0, 0.0, 0.0, 13.7, 0.0], "bonds_in_the_cell_with_their_lengths_unstrained_and_here_ang": ["1 Ga–N: 1.98 to 2.05", "3 Ga–N: 1.98 to 2.04", "2 Ga–N: 1.98 to 2.03", "1 Sc–N: 2.02 to 2.05", "1 Sc–N: 2.02 to 2.04", "1 Sc–N: 2.02 to 2.03", "1 Ga–N: 1.96 to 1.96", "1 Sc–N: 2.13 to 2.12", "1 Ga–N: 1.97 to 1.96", "1 Ga–N: 1.94 to 1.93", "3 Ga–N: 1.98 to 1.93"], "structure": {"cell_ang": [[-0.918, 0.011, 2.922], [3.14, 0.0, 0.0], [-0.065, 10.393, 0.0]], "atoms_ang": ["Ga 0.372 2.670 1.973", "N 1.862 2.063 0.913", "N 0.261 4.621 2.043", "Ga 1.761 5.199 0.970", "Ga 0.363 7.740 1.965", "N 1.861 7.151 0.898", "N 0.263 9.670 2.026", "Sc 1.903 -0.053 0.900"]}}, "gaps_there_on_HSE06's_mesh_eV": {"HSE06": 2.57, "r2SCAN": 1.8}, "notes_on_the_results": {"doubts": ["With no load, the cell is 0.16 eV lower if the guests' whole plane slides onto other sites, past a barrier. That is no longer wurtzite, and wasn't followed."]}, "run_times": ["r²SCAN relaxation of the crystal, in VASP, 4 runs (4 to 8 atoms): 75 to 13,565 s each on 16 vCPUs (AMD EPYC).", "r²SCAN relaxations of the crystal with its guest, in VASP, 2 runs (8 atoms): 1,164 to 1,745 s each on 16 vCPUs (AMD EPYC).", "r²SCAN relaxations along the path, in VASP, 13 runs (4 to 8 atoms): 827 to 2,342 s each on 16 vCPUs (AMD EPYC, Intel Xeon).", "r²SCAN phonons and stiffness of the unstrained crystal, in VASP (32 atoms): 2,977 s on 32 vCPUs (AMD EPYC).", "r²SCAN phonons and stiffness of the strained crystal, in VASP (32 atoms): 3,511 s on 32 vCPUs (Intel Xeon).", "HSE06 single point at the peak, in VASP (8 atoms): 1,673 s on 32 vCPUs (AMD EPYC).", "r²SCAN single point at the peak, in VASP (8 atoms): 64 s on 16 vCPUs (AMD EPYC).", "PBEsol relaxation of the crystal, in VASP, 2 runs (4 to 8 atoms): 52 to 132 s each on 16 vCPUs (AMD EPYC, Intel Xeon).", "PBEsol relaxations along the path, in VASP, 4 runs (4 to 8 atoms): 657 to 1,305 s each on 16 vCPUs (AMD EPYC).", "RPBE relaxation of the crystal, in VASP, 2 runs (4 to 8 atoms): 61 to 260 s each on 16 vCPUs (AMD EPYC).", "RPBE relaxations along the path, in VASP, 3 runs (4 to 8 atoms): 831 to 1,729 s each on 16 vCPUs (AMD EPYC)."]}